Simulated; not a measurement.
{"material": "R-3c Al₂O₃(0001) on Fd-3m Ge(111)", "family": "junctions of semiconductors and insulators", "design": {"substrate": "Ge", "film": "Al2O3", "fit": 1}, "method": "One abrupt interface between two stoichiometric slabs in vacuum, at 0 K, with the film strained to the substrate. Indices are on the axes of each space group's standard setting. Each crystal was relaxed beforehand in r²SCAN+rVV10 in VASP. The learned potential PET-MAD ranked its faces and endings, and with D3 chose the arrangement, and but for magnetic metals and some other magnets set the film's thinning and inner displacements and each slab's far face, which DFT holds as they are. r²SCAN+rVV10 in our DFT code (PAW, 480 eV, dipole correction) relaxed up to 6 Å on each side of the interface, and the same atoms of each slab alone, for up to three pairs of endings. The values are those of the pair with the highest work of separation less the cost of its two cuts, which is the potential's less what the bare slabs gain in DFT. Band edges are those of the unstrained bulk crystals in HSE06, plus any spin–orbit shift from r²SCAN in VASP, lined up by the atoms' potentials in each slab's middle, and followed to the interface along any field there.", "check_against_measurements": {"summary": "The valence offsets were compared with published measurements on 103 pairs, whatever face was measured, and the conduction offsets on 40, many of them derived from measured gaps. They were 0.91 and 0.93 eV off (root mean square). Half of the valence offsets were within 0.38 eV, but 19 missed by over 1 eV, and the worst by 3.9 eV. Sorted afterwards, those with a face that is said to be made neutral by a partly filled plane, or with a warning of a field, did no better than predicting no change, and those with a gap of over 6 eV were about 1.2 eV off. The work and the dipole are unchecked. About a fifth of the library was added after this comparison: most of its magnets, ordered alloys and semimetals, every crystal of over 24 atoms, and those with Pr, Nd or a noble gas.", "properties": {"valence offset": {"bar": "missed, with a mean error in a change of 0.92 eV, against a bar of 0.35 and 1.76 for predicting no change", "least_change_taken_as_resolved": "0.95 eV"}, "conduction offset": {"bar": "missed, with a mean error in a change of 0.70 eV, against a bar of 0.35 and 1.42 for predicting no change", "least_change_taken_as_resolved": "0.95 eV"}}}, "known_limit": "Our DFT code often warns that a k-mesh, which is shifted off Γ, lacks the crystal's symmetry. For 107 bulk crystals with that warning, the HSE06 gaps were within 0.1 eV of VASP's. Its effect on the slabs is untested.", "warnings": ["Nothing tests how far the two crystals would react in time, or whether this interface could be grown. Other faces, endings or oxygen contents can give very different values."], "caution": "Some of these results are doubtful; see the notes after them.", "substrate": {"formula": "Ge", "space_group": "Fd-3m", "lattice_lengths_A": [5.658, 5.658, 5.658], "face": "(111)", "cells_in_the_ending": 1, "outer_planes_before_relaxing": "Ge, Ge at 0.8 Å", "hse06_gap_eV": 0.67, "r2scan_rvv10_gap_without_spin_orbit_coupling_eV": 0.44, "spin_orbit_coupling_included": true, "bare_ionisation_energy_eV": 4.85, "bare_electron_affinity_eV": 4.18}, "film": {"formula": "Al2O3", "space_group": "R-3c", "lattice_lengths_A": [4.749, 4.749, 12.952], "face": "(0001)", "cells_in_the_ending": 1, "outer_planes_before_relaxing": "Al, O₃ at 0.8 Å, Al at 1.7 Å, Al at 2.2 Å", "on_the_relaxed_bare_face": "each element's outermost atom lies at a depth of 0.0 Å for Al and 0.2 Å for O", "note": "The lattice lengths are the unstrained crystal's, and the bare levels the strained film's.", "hse06_gap_eV": 8.2, "r2scan_rvv10_gap_without_spin_orbit_coupling_eV": 7.18, "spin_orbit_coupling_included": false, "bare_ionisation_energy_eV": 6.97, "bare_electron_affinity_eV": -1.23}, "fit": "3 cells of Al₂O₃(0001) on 4 of Ge(111), with [1-100] along [10-1], in 55.4 Å² and 180 atoms; the film is strained by −2.7% and −2.7% in the plane and +1.5% along its normal", "values": {"valence_offset_eV": -3.42, "conduction_offset_eV": 4.1, "work_of_separation_J_per_m2": 0.85, "shortest_distance_across_A": 1.86, "interface_dipole_eV": -1.3, "alignment": "straddling (type I), with the lower conduction edge in Ge and the higher valence edge in Ge"}, "standard_errors": {}, "definitions": {"valence_offset_eV": "The film's valence edge less the substrate's.", "conduction_offset_eV": "The film's conduction edge less the substrate's.", "work_of_separation_J_per_m2": "The energy to part the interface into two relaxed slabs, with the film still strained.", "shortest_distance_across_A": "The shortest distance between an atom of the substrate and one of the film.", "interface_dipole_eV": "How far joining raises the film's levels against the substrate's, from where a common vacuum level puts them."}, "search": ["the learned potential PET-MAD, with D3's dispersion, relaxed 32 placings, and has a work of separation of 0.81 J/m² for this one", "Ge ends, before relaxing and in one cell of its face, in Ge, Ge at 0.8 Å", "Al₂O₃ ends, before relaxing and in one cell of its face, in Al, O₃ at 0.8 Å, Al at 1.7 Å, Al at 2.2 Å", "the far face of Ge, away from the interface, is capped with hydrogen, which the count of atoms includes"], "other_endings": [], "bonding": "shortest distance across 1.86 Å (O–Ge, the film's atom first); contacts within 1.17 times their covalent radii and 0.7 Å of both atoms' shortest: O–Ge 1.8 per nm² at 1.86 Å, Al–Ge 3.6 per nm² at 2.45–2.47 Å", "structure": {"cell_A": [[8.002, 0.0, 0.0], [-4.001, 6.93, 0.0], [0.0, 0.0, 53.76]], "symbols": "Ge Ge Ge Ge Ge Ge Ge Ge Ge Ge Ge Ge Ge Ge H Ge Ge Ge Ge Ge Ge Ge Ge Ge Ge Ge Ge Ge Ge H Ge Ge Ge Ge Ge Ge Ge Ge Ge Ge Ge Ge Ge Ge H Ge Ge Ge Ge Ge Ge Ge Ge Ge Ge Ge Ge Ge Ge H Al O O O Al Al O O O Al Al O O O Al Al O O O Al Al O O O Al Al O O O Al Al O O O Al Al O O O Al Al O O O Al Al O O O Al Al O O O Al Al O O O Al Al O O O Al Al O O O Al Al O O O Al Al O O O Al Al O O O Al Al O O O Al Al O O O Al Al O O O Al Al O O O Al Al O O O Al Al O O O Al Al O O O Al", "substrate_atoms": 60, "positions_from_the_learned_potential_A": [[2.01, 1.16, 8.14], [0.01, 2.31, 8.92], [0.01, 2.31, 11.36], [0.01, 0.0, 12.18], [0.0, 0.0, 14.63], [2.0, 1.15, 15.45], [2.0, 1.15, 17.9], [0.0, 2.31, 18.72], [0.0, 2.31, 21.17], [0.0, 0.0, 21.98], [0.03, 0.0, 24.43], [2.02, 1.2, 25.28], [2.12, 1.21, 27.75], [-0.02, 2.31, 28.2], [2.01, 1.16, 6.6], [0.01, 4.62, 8.14], [-1.99, 5.78, 8.92], [-1.99, 5.78, 11.36], [-1.99, 3.47, 12.18], [-2.0, 3.46, 14.63], [-0.0, 4.62, 15.45], [-0.0, 4.62, 17.9], [-2.0, 5.77, 18.72], [-2.0, 5.77, 21.17], [-2.0, 3.46, 21.98], [5.97, 3.43, 24.43], [-0.06, 4.62, 25.28], [-0.13, 4.72, 27.75], [-2.13, 5.86, 28.67], [0.01, 4.62, 6.6], [6.01, 1.16, 8.14], [4.01, 2.31, 8.92], [4.01, 2.31, 11.36], [4.01, 0.0, 12.18], [4.0, 0.0, 14.63], [6.0, 1.15, 15.45], [6.0, 1.15, 17.9], [4.0, 2.31, 18.72], [4.0, 2.31, 21.17], [4.0, 0.0, 21.98], [3.99, 0.0, 24.43], [6.01, 1.11, 25.28], [5.96, 1.01, 27.75], [4.11, 2.37, 28.67], [6.01, 1.16, 6.6], [4.01, 4.62, 8.14], [2.01, 5.78, 8.92], [2.01, 5.78, 11.36], [2.01, 3.47, 12.18], [2.0, 3.46, 14.63], [4.0, 4.62, 15.45], [4.0, 4.62, 17.9], [2.0, 5.77, 18.72], [2.0, 5.77, 21.17], [2.0, 3.46, 21.98], [1.97, 3.5, 24.44], [3.99, 4.62, 25.27], [3.99, 4.62, 27.7], [1.97, 5.63, 28.67], [4.01, 4.62, 6.6], [1.29, 0.01, 47.16], [1.33, 1.66, 46.91], [3.84, 6.15, 46.91], [6.7, 1.46, 46.91], [-0.04, 2.32, 45.98], [-1.37, 4.63, 45.74], [1.21, 3.04, 44.73], [-1.29, 3.05, 44.73], [-0.04, 0.88, 44.73], [1.29, 0.01, 43.83], [-0.04, 2.32, 43.4], [4.06, 6.23, 42.53], [-1.47, 6.23, 42.52], [1.29, 1.43, 42.53], [6.63, 0.01, 41.65], [1.29, 0.01, 41.21], [-0.14, 0.72, 40.34], [-2.61, 5.34, 40.34], [-1.37, 3.21, 40.34], [-0.04, 2.32, 39.46], [2.63, 2.32, 39.02], [6.73, 1.61, 38.15], [1.19, 1.61, 38.15], [-0.04, 3.74, 38.15], [1.29, 0.01, 37.27], [-0.04, 2.32, 36.83], [2.53, 0.72, 35.96], [0.06, 0.72, 35.96], [-2.71, 5.52, 35.96], [6.63, 0.01, 35.05], [1.3, 0.02, 34.61], [1.37, 1.62, 33.75], [3.87, 6.22, 33.78], [6.65, 1.45, 33.75], [-0.04, 2.32, 32.68], [2.6, 2.33, 32.48], [1.25, 3.03, 31.53], [-1.3, 3.08, 31.53], [-0.07, 0.85, 31.53], [-2.67, 6.89, 31.1], [5.29, 2.32, 47.16], [5.33, 3.97, 46.91], [3.84, 1.53, 46.91], [2.7, 3.77, 46.91], [3.96, 4.63, 45.98], [6.63, 0.01, 45.74], [-2.79, 5.35, 44.73], [2.71, 5.36, 44.73], [3.96, 3.18, 44.73], [5.29, 2.32, 43.83], [3.96, 4.63, 43.4], [4.06, 1.61, 42.53], [6.53, 1.61, 42.52], [5.29, 3.74, 42.53], [2.63, 2.32, 41.65], [5.29, 2.32, 41.21], [3.86, 3.03, 40.34], [5.39, 0.72, 40.34], [2.63, 5.52, 40.34], [3.96, 4.63, 39.46], [-1.37, 4.63, 39.02], [2.73, 3.92, 38.15], [5.19, 3.92, 38.15], [3.96, 6.05, 38.15], [5.29, 2.32, 37.27], [3.96, 4.63, 36.83], [-1.47, 3.03, 35.96], [4.06, 3.03, 35.96], [5.29, 0.9, 35.96], [2.63, 2.32, 35.05], [5.3, 2.31, 34.61], [5.38, 3.92, 33.78], [3.86, 1.58, 33.77], [2.63, 3.76, 33.78], [3.96, 4.63, 32.78], [-1.37, 4.61, 32.48], [-2.76, 5.3, 31.64], [2.74, 5.41, 31.64], [3.9, 3.18, 31.64], [5.24, 2.31, 31.09], [1.29, 4.63, 47.16], [1.33, 6.28, 46.91], [-0.16, 3.84, 46.91], [-1.3, 6.08, 46.91], [3.96, 0.01, 45.98], [2.63, 2.32, 45.74], [5.21, 0.73, 44.73], [2.71, 0.74, 44.73], [-0.04, 5.49, 44.73], [1.29, 4.63, 43.83], [3.96, 0.01, 43.4], [0.06, 3.92, 42.53], [2.53, 3.92, 42.52], [1.29, 6.05, 42.53], [-1.37, 4.63, 41.65], [1.29, 4.63, 41.21], [-0.14, 5.34, 40.34], [1.39, 3.03, 40.34], [2.63, 0.9, 40.34], [3.96, 0.01, 39.46], [6.63, 0.01, 39.02], [-1.27, 6.23, 38.15], [1.19, 6.23, 38.15], [3.96, 1.43, 38.15], [1.29, 4.63, 37.27], [3.96, 0.01, 36.83], [2.53, 5.34, 35.96], [0.06, 5.34, 35.96], [1.29, 3.21, 35.96], [-1.38, 4.63, 35.05], [1.28, 4.63, 34.61], [1.37, 6.24, 33.77], [-0.14, 3.89, 33.75], [-1.35, 6.07, 33.77], [3.96, 0.01, 32.72], [6.65, 0.03, 32.48], [5.27, 0.68, 31.57], [2.73, 0.81, 31.56], [-0.12, 5.48, 31.56], [1.31, 4.69, 31.1]], "relaxed_positions_A": [[2.01, 1.16, 8.14], [0.01, 2.31, 8.92], [0.01, 2.31, 11.36], [0.01, 0.0, 12.18], [0.0, 0.0, 14.63], [2.0, 1.15, 15.45], [2.0, 1.15, 17.9], [0.0, 2.31, 18.72], [0.0, 2.31, 21.17], [0.0, 0.0, 21.98], [0.07, 0.02, 24.4], [2.03, 1.25, 25.2], [2.2, 1.24, 27.65], [0.12, 2.4, 28.2], [2.01, 1.16, 6.6], [0.01, 4.62, 8.14], [-1.99, 5.78, 8.92], [-1.99, 5.78, 11.36], [-1.99, 3.47, 12.18], [-2.0, 3.46, 14.63], [0.0, 4.62, 15.45], [0.0, 4.62, 17.9], [-2.0, 5.77, 18.72], [-2.0, 5.77, 21.17], [-2.0, 3.46, 21.98], [6.02, 3.47, 24.47], [-0.0, 4.65, 25.37], [-0.04, 4.81, 27.93], [-2.13, 5.95, 28.56], [0.01, 4.62, 6.6], [6.01, 1.16, 8.14], [4.01, 2.31, 8.92], [4.01, 2.31, 11.36], [4.01, 0.0, 12.18], [4.0, 0.0, 14.63], [6.0, 1.15, 15.45], [6.0, 1.15, 17.9], [4.0, 2.31, 18.72], [4.0, 2.31, 21.17], [4.0, 0.0, 21.98], [4.03, 0.01, 24.46], [6.08, 1.12, 25.24], [6.12, 1.11, 27.72], [4.19, 2.37, 28.47], [6.01, 1.16, 6.6], [4.01, 4.62, 8.14], [2.01, 5.78, 8.92], [2.01, 5.78, 11.36], [2.01, 3.47, 12.18], [2.0, 3.46, 14.63], [4.0, 4.62, 15.45], [4.0, 4.62, 17.9], [2.0, 5.77, 18.72], [2.0, 5.77, 21.17], [2.0, 3.46, 21.98], [1.98, 3.54, 24.42], [3.99, 4.65, 25.21], [4.1, 4.62, 27.62], [2.16, 5.72, 28.7], [4.01, 4.62, 6.6], [1.09, -0.22, 46.96], [1.13, 1.43, 46.71], [3.64, 5.92, 46.71], [6.5, 1.23, 46.71], [-0.24, 2.09, 45.78], [-1.58, 4.4, 45.54], [1.01, 2.81, 44.52], [-1.49, 2.82, 44.52], [-0.25, 0.65, 44.52], [1.09, -0.22, 43.63], [-0.24, 2.09, 43.2], [3.86, 6.0, 42.32], [-1.68, 6.0, 42.32], [1.09, 1.21, 42.32], [6.42, -0.22, 41.45], [1.09, -0.22, 41.0], [-0.34, 0.5, 40.13], [-2.81, 5.12, 40.13], [-1.58, 2.98, 40.13], [-0.24, 2.09, 39.26], [2.42, 2.09, 38.82], [6.52, 1.38, 37.94], [0.99, 1.38, 37.94], [-0.24, 3.52, 37.94], [1.09, -0.22, 37.07], [-0.24, 2.09, 36.62], [2.32, 0.5, 35.75], [-0.14, 0.5, 35.75], [-2.91, 5.29, 35.75], [6.48, -0.19, 34.9], [1.09, -0.2, 34.4], [1.11, 1.41, 33.57], [3.58, 5.99, 33.57], [6.37, 1.15, 33.55], [-0.31, 2.11, 32.48], [2.33, 2.15, 32.31], [0.97, 2.92, 31.44], [-1.62, 2.87, 31.4], [-0.28, 0.66, 31.3], [-2.89, 6.66, 30.81], [5.09, 2.09, 46.96], [5.13, 3.74, 46.71], [3.64, 1.3, 46.71], [2.5, 3.54, 46.71], [3.76, 4.4, 45.78], [6.42, -0.22, 45.54], [-2.99, 5.12, 44.52], [2.51, 5.13, 44.52], [3.75, 2.96, 44.52], [5.09, 2.09, 43.63], [3.76, 4.4, 43.2], [3.86, 1.38, 42.32], [6.32, 1.38, 42.32], [5.09, 3.52, 42.32], [2.42, 2.09, 41.45], [5.09, 2.09, 41.0], [3.66, 2.81, 40.13], [5.19, 0.5, 40.13], [2.42, 5.29, 40.13], [3.76, 4.4, 39.26], [-1.58, 4.4, 38.82], [2.52, 3.69, 37.94], [4.99, 3.69, 37.94], [3.76, 5.83, 37.94], [5.09, 2.09, 37.07], [3.76, 4.4, 36.62], [-1.68, 2.81, 35.75], [3.86, 2.81, 35.75], [5.09, 0.67, 35.75], [2.42, 2.08, 34.89], [5.07, 2.06, 34.43], [5.19, 3.68, 33.65], [3.63, 1.34, 33.58], [2.42, 3.54, 33.63], [3.81, 4.36, 32.79], [-1.67, 4.42, 32.27], [-3.13, 5.14, 31.56], [2.26, 5.46, 30.54], [3.57, 3.1, 31.54], [4.88, 2.24, 30.82], [1.09, 4.4, 46.96], [1.13, 6.05, 46.71], [-0.36, 3.61, 46.71], [-1.5, 5.85, 46.71], [3.76, -0.22, 45.78], [2.42, 2.09, 45.54], [5.01, 0.5, 44.52], [2.51, 0.51, 44.52], [-0.25, 5.27, 44.52], [1.09, 4.4, 43.63], [3.76, -0.22, 43.2], [-0.14, 3.69, 42.32], [2.32, 3.69, 42.32], [1.09, 5.83, 42.32], [-1.58, 4.4, 41.45], [1.09, 4.4, 41.0], [-0.34, 5.12, 40.13], [1.19, 2.81, 40.13], [2.42, 0.67, 40.13], [3.76, -0.22, 39.26], [6.42, -0.22, 38.82], [-1.48, 6.0, 37.94], [0.99, 6.0, 37.94], [3.76, 1.21, 37.94], [1.09, 4.4, 37.07], [3.76, -0.22, 36.62], [2.32, 5.12, 35.75], [-0.14, 5.12, 35.75], [1.09, 2.98, 35.75], [-1.59, 4.4, 34.88], [1.05, 4.37, 34.44], [1.17, 5.71, 33.07], [-0.38, 3.67, 33.55], [-1.56, 5.85, 33.57], [3.64, -0.15, 32.41], [6.38, -0.1, 32.12], [4.95, 0.6, 31.36], [2.42, 0.67, 31.38], [-0.54, 5.32, 31.24], [0.99, 4.61, 31.38]], "largest_force_eV_per_A": 0.077}, "notes_on_the_results": {"warnings": ["Alone, the slab of Ge has states deep in its gap, as a face that isn't fully reconstructed does. Its bare levels, the dipole and the work may therefore be far from a real surface's, and so may the line-up where the crystals hardly bond."]}, "run_times": ["structure search with the learned potential PET-MAD and D3 (180 atoms): 491 s on 16 vCPUs (AMD EPYC).", "r²SCAN+rVV10 potentials and edges of a bulk crystal in our DFT code, 2 runs (2 to 10 atoms): 3 to 8 s each on 16 vCPUs (AMD EPYC).", "HSE06 band edges of a bulk crystal in our DFT code, 2 runs (2 to 10 atoms): 4 to 20 s each on 16 vCPUs (AMD EPYC, Intel Xeon).", "r²SCAN+rVV10 relaxation of a slab in our DFT code, 4 runs (60 to 180 atoms): 43 to 906 s each on 16 vCPUs (AMD EPYC, Intel Xeon).", "r²SCAN+rVV10 single point of a slab in our DFT code, 3 runs (60 to 180 atoms): 38 to 270 s each on 16 vCPUs (AMD EPYC)."]}